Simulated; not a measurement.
{"property": "segregation of a dopant, solute or vacancy to a planar fault", "host": "AlN", "host_structure": "wurtzite", "fault": "I1 stacking fault on (0 0 0 1)", "guest": "O on a site of N, at a charge of +1", "series": ["Guests on sites of N at the I1 stacking fault on (0 0 0 1) in wurtzite AlN"], "definition": "A segregation energy is that of the cell with the guest at a site, less that with it at the reference, 13.4 Å from the fault's middle. A negative one means that the fault binds the guest. The cell has a uniform background of opposite charge, and no free carriers. The record is for this charge alone, which needn't be the stable one. The fault is polar: in r²SCAN an electron's potential energy steps by −0.291 eV across it, as the height rises towards the cation face. So a positive guest lies 0.291 eV higher anywhere above the fault, until free carriers screen the step. Its energies are shifted to count from the crystal on the other side, with the repeated cell's own field taken out. Every method takes r²SCAN's step, so they agree more than they otherwise would.", "method": "r²SCAN, with plane waves and PAW, in a fixed periodic cell of 264 sites, in which the faults lie 27 Å apart and the guest 10.8 Å from its images. The learned potential PET-MAD, which knows no charge, relaxed 24 starts, with the guest or its neighbours pushed off each site. r²SCAN relaxed every atom, from each ideal site, shaken and without symmetry. The plane waves faded out smoothly about a cutoff of 540 eV, with Gaussian smearing of 0.01 eV, and energies are taken to zero width. The k-mesh was 2×2×1, shifted off Γ. The DFT code's search for lower electronic states ran on each final structure, and included magnetic ones. HSE06 and PBEsol repeated the main sites as single points on r²SCAN's structures, at 510 and 510 eV. The structures were scaled by 1.002 for PBEsol, which brings the pure host to that functional's own volume. There is no spin–orbit coupling, and no vibration or temperature. Neighbours are listed out to 2.30 Å, or to 1.22 times the nearest one's distance if that is more.", "known_errors": "No segregation energy has been checked against a measurement. Wider or longer cells moved ten guests' energies by 0.003 eV (3%) on average, and at most by 0.019. A search with about three times the starts, and harder shakes, changed one of 32 cases drawn at random by over 0.01 eV: an interstitial H, by 0.08. None of those guests had a lone pair.", "segregation_energy_on_the_site_nearest_the_fault's_middle_eV": {"r2SCAN": 0.21, "HSE06": 0.208, "PBEsol": 0.208}, "agreement": "The methods agree on the sign. They span 0.002, or 1% of their mean size.", "lowest_site_near_the_fault": {"height_ang": -4.04, "segregation_energy_eV": {"r2SCAN": 0.004, "HSE06": 0.003, "PBEsol": 0.009}}, "sites": [{"height_ang": 0.95, "segregation_energy_eV": {"r2SCAN": 0.21, "HSE06": 0.208, "PBEsol": 0.208}, "r2SCAN": {"without_the_guest": {"stacking": "cubic", "neighbours_ang": "3 Al at 1.893, 1 Al at 1.911", "bader_charge_e": -2.5}, "neighbours_ang": "3 Al at 1.955, 1 Al at 2.005", "move_off_the_site_ang": 0.02, "bader_charge_e": -1.79, "gap_on_a_mesh_that_misses_the_band_edges_eV": 4.68}}, {"height_ang": -1.55, "segregation_energy_eV": {"r2SCAN": 0.018, "HSE06": 0.017, "PBEsol": 0.021}, "r2SCAN": {"without_the_guest": {"stacking": "hexagonal", "neighbours_ang": "3 Al at 1.889, 1 Al at 1.899", "bader_charge_e": -2.5}, "neighbours_ang": "3 Al at 1.954, 1 Al at 1.978", "move_off_the_site_ang": 0.02, "bader_charge_e": -1.79, "gap_on_a_mesh_that_misses_the_band_edges_eV": 4.83}}, {"height_ang": 3.45, "segregation_energy_eV": {"r2SCAN": 0.3}, "r2SCAN": {"without_the_guest": {"stacking": "hexagonal", "neighbours_ang": "3 Al at 1.889, 1 Al at 1.898", "bader_charge_e": -2.5}, "neighbours_ang": "3 Al at 1.955, 1 Al at 1.964", "move_off_the_site_ang": 0.02, "bader_charge_e": -1.8, "gap_on_a_mesh_that_misses_the_band_edges_eV": 4.86}}, {"height_ang": -4.04, "segregation_energy_eV": {"r2SCAN": 0.004, "HSE06": 0.003, "PBEsol": 0.009}, "r2SCAN": {"without_the_guest": {"stacking": "hexagonal", "neighbours_ang": "3 Al at 1.889, 1 Al at 1.898", "bader_charge_e": -2.5}, "neighbours_ang": "3 Al at 1.955, 1 Al at 1.974", "move_off_the_site_ang": 0.02, "bader_charge_e": -1.8, "gap_on_a_mesh_that_misses_the_band_edges_eV": 4.99}}, {"height_ang": -11.52, "segregation_energy_eV": {"r2SCAN": 0.0}, "r2SCAN": {"without_the_guest": {"stacking": "hexagonal", "neighbours_ang": "3 Al at 1.889, 1 Al at 1.898", "bader_charge_e": -2.5}, "neighbours_ang": "3 Al at 1.955, 1 Al at 1.974", "move_off_the_site_ang": 0.03, "bader_charge_e": -1.8, "gap_on_a_mesh_that_misses_the_band_edges_eV": 5.08}}, {"height_ang": 13.41, "role": "the reference", "stands_at_eV": 0.292, "r2SCAN": {"without_the_guest": {"stacking": "hexagonal", "neighbours_ang": "3 Al at 1.889, 1 Al at 1.898", "bader_charge_e": -2.5}, "neighbours_ang": "3 Al at 1.955, 1 Al at 1.974", "move_off_the_site_ang": 0.02, "bader_charge_e": -1.8, "gap_on_a_mesh_that_misses_the_band_edges_eV": 5.02}}], "clean_fault_r2SCAN": {"energy_mJ_per_m2": 105, "expansion_along_the_normal_ang": 0.036, "volume_for_each_site_ang3": 10.42}, "perfect_crystal_r2SCAN": {"space_group": "P6_3mc (186)", "unstrained_cell_to_which_the_indices_refer": {"a_ang": 3.107, "b_ang": 3.107, "c_ang": 4.979, "alpha": 90.0, "beta": 90.0, "gamma": 120.0}, "bulk_modulus_at_fixed_shape_and_sites_GPa": 211, "unstrained_gap_eV": 4.91}, "structures_r2SCAN": {"about": "The atoms are those nearest the guest, in Å from it, with z along the fault's normal.", "cell_ang": [[9.321, -5.382, 0.0], [0.0, 10.763, 0.0], [-1.554, 0.897, 27.42]], "at_a_height_of_0.95_ang": ["O 0.000 0.000 0.000", "Al -1.604 0.926 0.628", "Al 1.603 0.926 0.628", "Al 0.000 -1.851 0.628", "Al 0.000 0.000 -2.005", "N 0.000 1.791 -2.484", "N -1.541 0.889 2.493", "N 1.541 0.889 2.493", "N -1.551 -0.895 -2.484", "N 1.551 -0.895 -2.484", "N 0.000 -1.779 2.493", "N 1.543 2.679 0.001", "N 3.092 -0.003 0.001", "N -1.549 -2.676 0.001", "N 1.549 -2.676 0.001", "N -3.092 -0.003 0.001", "N -1.543 2.679 0.001", "Al 0.000 0.000 3.130"], "at_the_reference": ["O 0.000 0.000 0.000", "Al -1.605 -0.927 0.622", "Al 0.000 1.853 0.622", "Al 1.605 -0.927 0.622", "Al 0.000 0.000 -1.974", "N 1.550 -0.895 -2.457", "N -1.550 -0.895 -2.457", "N 0.000 1.790 -2.457", "N 0.000 1.778 2.487", "N -1.540 -0.889 2.487", "N 1.541 -0.889 2.487", "N 1.551 2.676 0.010", "N 3.093 0.005 0.010", "N -1.542 -2.681 0.010", "N 1.542 -2.681 0.010", "N -3.093 0.005 0.010", "N -1.551 2.676 0.010", "Al 0.000 0.000 3.126"]}, "run_times": ["r²SCAN relaxation of the perfect crystal, in the DFT code (4 atoms): 10 s on 8 vCPUs (AMD EPYC).", "r²SCAN relaxation of a fault, with single points of it and of the perfect crystal, in the DFT code, 2 runs (22 to 38 atoms): 43 to 101 s each on 16 vCPUs (AMD EPYC).", "a search of a guest's sites and forms on the learned potential PET-MAD (264 atoms): 134 s on 16 vCPUs (AMD EPYC).", "r²SCAN runs of the wide cell without a guest, in the DFT code, 2 runs (264 atoms): 17 to 72 s each on 16 vCPUs (AMD EPYC).", "r²SCAN relaxation and single point of a guest at one site, in the DFT code, 6 runs (264 atoms): 228 to 451 s each on 16 vCPUs (Intel Xeon).", "HSE06 single points on r²SCAN's structures, in the DFT code (264 atoms): 2,470 s on 32 vCPUs (AMD EPYC 9755).", "PBEsol search for the perfect crystal's volume, in the DFT code (4 atoms): 4 s on 8 vCPUs (AMD EPYC).", "PBEsol single points on r²SCAN's structures, in the DFT code, 4 runs (264 atoms): 102 to 233 s each on 16 vCPUs (AMD EPYC, Intel Xeon 6975P-C, Intel Xeon Platinum 8488C)."]}